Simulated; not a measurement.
{"formula": "La2AgIn7", "space_group": "P4mm", "property": "plasma frequency and Fermi velocity", "method": {"name": "r²SCAN", "program": "The DFT code and BoltzTraP2 26.3.1", "known_error": "In our tests on 28 metals, its plasma frequencies missed the measured ones by 13% in the median and were mostly too high, most of all in the magnets Fe and FeSn, at 1.7 and 2.6 times the measured."}, "notes": ["BoltzTraP2 interpolated the bands from 1260 irreducible k-points. The sums over the Fermi surface are at 300 K, without spin–orbit coupling. The plasma frequency is Drude's, unscreened. All electrons are taken to have one mean free path λ, which isn't calculated. Correlations that make electrons heavier are left out."], "values": {"plasma_frequency_eV": 3.17, "rms_fermi_velocity_1e5_m_per_s": 6.24, "resistivity_times_mean_free_path_1e-16_ohm_m2": 32.7, "lowest_plasma_frequency_eV": 1.74, "highest_plasma_frequency_eV": 3.68, "resistivity_times_mean_free_path_along_best_axis_1e-16_ohm_m2": 25.2, "resistivity_times_mean_free_path_along_worst_axis_1e-16_ohm_m2": 82.2}, "structure": {"cell": {"a": 4.739, "c": 11.901}, "sites": [["La", "1a", 0, 0, 0], ["La", "1b", 0.5, 0.5, 0.4936], ["Ag", "1a", 0, 0, 0.3753], ["In", "1a", 0, 0, 0.5957], ["In", "1b", 0.5, 0.5, 0.1106], ["In", "1b", 0.5, 0.5, 0.8824], ["In", "2c", 0.5, 0, 0.2556], ["In", "2c", 0.5, 0, 0.7417]], "relaxed_in": "r²SCAN", "starting_structure": "a guess, made by putting other elements into a known structure and scaling its cell"}, "ground_state": {"method": "r²SCAN", "program": "dft", "energy_above_hull_meV_per_atom": 64, "magnetic_order": "none"}, "notes_on_the_results": {"notes": ["The plasma frequency is 3.68 eV in the ab plane and 1.74 along c, with a root mean square of 3.17. On their own k-mesh, these sums have 0.26 states per eV and atom at the Fermi level.", "The resistivity times λ is 25.2 × 10⁻¹⁶ Ω m² in the ab plane and 82.2 along c, with a harmonic mean of 32.7."]}, "run_times": {"this_property": ["r²SCAN single point with band energies (10 atoms, 196 k-points, bands at 40 k-points): 27 s on 4 vCPUs (AMD EPYC).", "r²SCAN single point with band energies, 8 runs (10 atoms, 196 k-points): from 14 s (bands at 90 k-points) to 75 s (bands at 1,260 k-points) on 16 vCPUs (AMD EPYC), summing to 5.0 min.", "BoltzTraP2, band interpolation and Boltzmann transport, 5 runs (10 atoms): from 4 s (5 bands, 40 irreducible k-points) to 19 s (6 bands, 1,260 irreducible k-points) on 4 vCPUs (AMD EPYC), summing to 42 s.", "Together these used 84 vCPU-minutes."]}}